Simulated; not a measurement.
{"formula": "GaGeCl", "space_group": "Cmcm", "property": "effective masses", "method": {"name": "r²SCAN+rVV10 without spin–orbit coupling or phonons, as the bare bands' conductivity masses, averaged over each edge's carriers at 300 K", "program": "The DFT code and BoltzTraP2 26.3.1"}, "notes": ["The layers lie in the ac plane.", "A carrier's mass is the harmonic mean over directions.", "The distance to the next band is the least at one k-point, among the states within 0.1 eV of the edge.", "Coordinates of k are in the reciprocal axes of the conventional cell."], "caution": "Some of these results are doubtful; see the notes after them.", "values": {"electron_mass_mₑ": 0.18, "electron_masses_by_direction_mₑ": {"along a": 0.078, "along c": 0.32, "along b": 1.4}, "electron_mass_within_layers_mₑ": 0.13, "electron_density_of_states_mass_mₑ": 0.27, "effective_density_of_conduction_states_at_300_K_per_cm3": 3.6e+18, "conduction_bottom_at": "zone-boundary point k = (0, 1, 0)", "distance_to_the_next_conduction_band_eV": 0.01, "hole_mass_mₑ": 0.17, "hole_masses_by_direction_mₑ": {"along a": 0.059, "along c": 2.4, "along b": 6.1}, "hole_mass_within_layers_mₑ": 0.12, "hole_density_of_states_mass_mₑ": 0.77, "effective_density_of_valence_states_at_300_K_per_cm3": 1.7e+19, "valence_top_at": "zone-boundary point k = (0, 1, 0)", "distance_to_the_next_valence_band_eV": 1.04}, "structure": {"cell": {"a": 4.261, "b": 17.844, "c": 3.805}, "sites": [["Ga", "4c", 0, 0.107, 0.25], ["Ge", "4c", 0, 0.542, 0.25], ["Cl", "4c", 0, 0.8106, 0.25]], "relaxed_in": "r²SCAN+rVV10", "starting_structure": "a guess, made by putting other elements into another crystal's structure, and relaxing or resizing it with learned potentials"}, "ground_state": {"method": "r²SCAN+rVV10", "program": "dft", "energy_above_hull_meV_per_atom": 16, "magnetic_order": "none"}, "notes_on_the_results": {"notes": ["The gap of these bands, 0.63 eV, is well under HSE06's with spin–orbit coupling, 1.05, so a light band's mass is probably too light.", "The remaining notes are on the crystal's structure and ground state.", "At its size, the gap in r²SCAN+rVV10 is typically 20 to 40% too narrow, by our tests, and can be under half the real one."], "on_the_method": {"known_error": "These bands' gap is far from HSE06's, which our tests don't cover, and a light band's mass can then be off by a factor of two or more."}}, "run_times": {"this_property": ["r²SCAN+rVV10 single point with band energies, 2 runs (6 atoms, 168 k-points): 15 s (bands at 70 k-points) and 21 s (bands at 118 k-points) on 4 vCPUs (Intel Xeon).", "r²SCAN+rVV10 single point with band energies, 4 runs (6 atoms, 168 k-points): from 7 s (bands at 320 k-points) to 11 s (bands at 249 k-points) on 16 vCPUs (Intel Xeon), summing to 35 s.", "BoltzTraP2, band interpolation and Boltzmann transport (6 atoms, 3 bands, 662 irreducible k-points): 42 s on 4 vCPUs (AMD EPYC).", "Together these used 15 vCPU-minutes."]}}